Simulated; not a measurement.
{"material": "I4/mmm Ba₂PbO₄(110) on I4₁/amd YPO₄(100)", "family": "junctions of semiconductors and insulators", "design": {"substrate": "YPO4", "film": "Ba2PbO4", "fit": 1}, "method": "One abrupt interface between two stoichiometric slabs in vacuum, at 0 K, with the film strained to the substrate. Indices are on the axes of each space group's standard setting. Each crystal was relaxed beforehand in r²SCAN+rVV10 in VASP. The learned potential PET-MAD ranked its faces and endings, and with D3 chose the arrangement, and but for magnetic metals and some other magnets set the film's thinning and inner displacements and each slab's far face, which DFT holds as they are. r²SCAN+rVV10 in our DFT code (PAW, 480 eV, dipole correction) relaxed up to 6 Å on each side of the interface, and the same atoms of each slab alone, for up to three pairs of endings. The values are those of the pair with the highest work of separation less the cost of its two cuts, which is the potential's less what the bare slabs gain in DFT. Band edges are those of the unstrained bulk crystals in HSE06, plus any spin–orbit shift from r²SCAN in VASP, lined up by the atoms' potentials in each slab's middle, and followed to the interface along any field there.", "check_against_measurements": {"summary": "The valence offsets were compared with published measurements on 103 pairs, whatever face was measured, and the conduction offsets on 40, many of them derived from measured gaps. They were 0.91 and 0.93 eV off (root mean square). Half of the valence offsets were within 0.38 eV, but 19 missed by over 1 eV, and the worst by 3.9 eV. Sorted afterwards, those with a face that is said to be made neutral by a partly filled plane, or with a warning of a field, did no better than predicting no change, and those with a gap of over 6 eV were about 1.2 eV off. The work and the dipole are unchecked. About a fifth of the library was added after this comparison: most of its magnets, ordered alloys and semimetals, every crystal of over 24 atoms, and those with Pr, Nd or a noble gas.", "properties": {"valence offset": {"bar": "missed, with a mean error in a change of 0.92 eV, against a bar of 0.35 and 1.76 for predicting no change", "least_change_taken_as_resolved": "0.95 eV"}, "conduction offset": {"bar": "missed, with a mean error in a change of 0.70 eV, against a bar of 0.35 and 1.42 for predicting no change", "least_change_taken_as_resolved": "0.95 eV"}}}, "known_limit": "Our DFT code often warns that a k-mesh, which is shifted off Γ, lacks the crystal's symmetry. For 107 bulk crystals with that warning, the HSE06 gaps were within 0.1 eV of VASP's. Its effect on the slabs is untested.", "warnings": ["Nothing tests how far the two crystals would react in time, or whether this interface could be grown. Other faces, endings or oxygen contents can give very different values."], "caution": "Some of these results are doubtful; see the notes after them.", "substrate": {"formula": "YPO4", "space_group": "I4_1/amd", "lattice_lengths_A": [6.861, 6.861, 6.022], "face": "(100)", "cells_in_the_ending": 1, "outer_planes_before_relaxing": "O₂, Y₂P₂O₄ at 1.2 Å, O₂ at 2.4 Å", "on_the_relaxed_bare_face": "each element's outermost atom lies at a depth of 0.0 Å for O, 1.1 Å for P and 1.2 Å for Y", "hse06_gap_eV": 7.87, "r2scan_rvv10_gap_without_spin_orbit_coupling_eV": 6.61, "spin_orbit_coupling_included": true, "bare_ionisation_energy_eV": 8.8, "bare_electron_affinity_eV": 0.93}, "film": {"formula": "Ba2PbO4", "space_group": "I4/mmm", "lattice_lengths_A": [4.31, 4.31, 13.245], "face": "(110)", "cells_in_the_ending": 1, "outer_planes_before_relaxing": "O, Ba₂PbO₂ at 1.5 Å (the cut goes through a plane of O₂, and leaves it partly filled, with O)", "on_the_relaxed_bare_face": "each element's outermost atom lies at a depth of 0.0 Å for O, 1.0 Å for Pb and 1.2 Å for Ba", "note": "The lattice lengths are the unstrained crystal's, and the bare levels the strained film's.", "hse06_gap_eV": 2.41, "r2scan_rvv10_gap_without_spin_orbit_coupling_eV": 1.74, "spin_orbit_coupling_included": true, "bare_ionisation_energy_eV": 6.32, "bare_electron_affinity_eV": 3.91}, "fit": "2 cells of Ba₂PbO₄(110) on 2 of YPO₄(100), with [1-10] along [001], in 82.6 Å² and 228 atoms; the film is strained by +3.6% and −1.2% in the plane and −0.9% along its normal", "values": {"valence_offset_eV": 1.91, "conduction_offset_eV": -3.55, "work_of_separation_J_per_m2": 1.31, "shortest_distance_across_A": 2.11, "interface_dipole_eV": -0.58, "alignment": "straddling (type I), with the lower conduction edge in Ba₂PbO₄ and the higher valence edge in Ba₂PbO₄"}, "standard_errors": {}, "definitions": {"valence_offset_eV": "The film's valence edge less the substrate's.", "conduction_offset_eV": "The film's conduction edge less the substrate's.", "work_of_separation_J_per_m2": "The energy to part the interface into two relaxed slabs, with the film still strained.", "shortest_distance_across_A": "The shortest distance between an atom of the substrate and one of the film.", "interface_dipole_eV": "How far joining raises the film's levels against the substrate's, from where a common vacuum level puts them."}, "search": ["the learned potential PET-MAD, with D3's dispersion, relaxed 32 placings, and has a work of separation of 1.33 J/m² for this one", "YPO₄ ends, before relaxing and in one cell of its face, in O₂, Y₂P₂O₄ at 1.2 Å, O₂ at 2.4 Å", "Ba₂PbO₄ ends, before relaxing and in one cell of its face, in O, Ba₂PbO₂ at 1.5 Å (the cut goes through a plane of O₂, and leaves it partly filled, with O)"], "other_endings": [], "bonding": "shortest distance across 2.11 Å (O–Y, the film's atom first); contacts within 1.17 times their covalent radii and 0.7 Å of both atoms' shortest: O–Y 2.4 per nm² at 2.11–2.16 Å, Ba–O 9.7 per nm² at 2.98–3.23 Å, Ba–P 2.4 per nm² at 3.62 Å", "structure": {"cell_A": [[6.022, 0.0, 0.0], [0.0, 13.722, 0.0], [0.0, 0.0, 51.2]], "symbols": "O O Y Y P P O O O O O O O O Y Y P P O O O O O O O O Y Y P P O O O O O O O O Y Y P P O O O O O O O O Y Y P P O O O O O O O O Y Y P P O O O O O O O O Y Y P P O O O O O O O O Y Y P P O O O O O O O O Y Y P P O O O O O O O O Y Y P P O O O O O O O O Y Y P P O O O O O O O O Y Y P P O O O O O O O Ba Ba Pb O O O O Ba Ba Pb O O O O Ba Ba Pb O O O O Ba Ba Pb O O O O Ba Ba Pb O O O O Ba Ba Pb O O O O Ba Ba Pb O O O O Ba Ba Pb O O O O Ba Ba Pb O O O O Ba Ba Pb O O O O Ba Ba Pb O O O O Ba Ba Pb O O O", "substrate_atoms": 144, "positions_from_the_learned_potential_A": [[5.03, 3.43, 6.6], [5.51, 13.72, 6.6], [1.41, 13.72, 7.84], [3.1, 3.43, 7.84], [0.02, 3.43, 7.72], [4.5, 13.72, 7.72], [1.02, 2.24, 7.71], [3.49, 1.19, 7.71], [1.02, 4.62, 7.71], [3.49, 5.67, 7.71], [5.39, 13.72, 9.01], [5.15, 3.43, 9.01], [2.03, 13.72, 10.03], [2.48, 3.43, 10.03], [4.53, 3.43, 11.22], [6.0, 0.0, 11.22], [3.0, 13.72, 11.23], [1.51, 3.43, 11.23], [3.96, 5.66, 11.23], [0.56, 4.64, 11.23], [3.96, 1.21, 11.23], [0.56, 2.23, 11.23], [2.46, 3.43, 12.44], [2.05, 0.0, 12.44], [5.07, 3.43, 13.46], [5.47, 0.0, 13.46], [1.51, 6.86, 14.66], [3.01, 3.43, 14.66], [0.0, 3.43, 14.66], [4.52, 0.0, 14.66], [0.96, 2.23, 14.66], [3.56, 1.2, 14.66], [0.96, 4.63, 14.66], [3.56, 5.66, 14.66], [5.47, 0.0, 15.87], [5.07, 3.43, 15.87], [2.05, 0.0, 16.89], [2.46, 3.43, 16.89], [4.52, 3.43, 18.09], [0.0, 0.0, 18.09], [3.01, 0.0, 18.09], [1.51, 3.43, 18.09], [3.97, 5.66, 18.09], [0.55, 4.63, 18.09], [3.97, 1.2, 18.09], [0.55, 2.23, 18.09], [2.46, 3.43, 19.3], [2.05, 0.0, 19.3], [5.07, 3.43, 20.32], [5.47, 0.0, 20.32], [1.52, 6.86, 21.54], [3.01, 3.43, 21.51], [0.01, 3.44, 21.51], [4.53, 13.72, 21.54], [0.96, 2.23, 21.52], [3.57, 1.2, 21.55], [0.97, 4.64, 21.51], [3.58, 5.66, 21.55], [5.49, 13.72, 22.74], [5.08, 3.45, 22.72], [2.06, 13.72, 23.8], [2.41, 3.46, 23.76], [4.5, 3.45, 24.85], [0.03, 13.72, 25.08], [3.05, 13.72, 24.98], [1.54, 3.39, 25.03], [4.08, 5.65, 24.89], [0.56, 4.59, 25.17], [4.0, 1.22, 24.92], [0.53, 2.23, 25.02], [2.56, 3.37, 26.17], [2.18, 13.72, 26.24], [5.03, 10.29, 6.6], [5.51, 6.86, 6.6], [1.41, 6.86, 7.84], [3.1, 10.29, 7.84], [0.02, 10.29, 7.72], [4.5, 6.86, 7.72], [1.02, 9.11, 7.71], [3.49, 8.05, 7.71], [1.02, 11.48, 7.71], [3.49, 12.54, 7.71], [5.39, 6.86, 9.01], [5.15, 10.29, 9.01], [2.03, 6.86, 10.03], [2.48, 10.29, 10.03], [4.53, 10.29, 11.22], [6.0, 6.86, 11.22], [3.0, 6.86, 11.23], [1.51, 10.29, 11.23], [3.96, 12.52, 11.23], [0.56, 11.5, 11.23], [3.96, 8.07, 11.23], [0.56, 9.09, 11.23], [2.46, 10.29, 12.44], [2.05, 6.86, 12.44], [5.07, 10.29, 13.46], [5.47, 6.86, 13.46], [1.51, 13.72, 14.66], [3.01, 10.29, 14.66], [0.0, 10.29, 14.66], [4.52, 6.86, 14.66], [0.96, 9.09, 14.66], [3.56, 8.06, 14.66], [0.96, 11.5, 14.66], [3.56, 12.52, 14.66], [5.47, 6.86, 15.87], [5.07, 10.29, 15.87], [2.05, 6.86, 16.89], [2.46, 10.29, 16.89], [4.52, 10.29, 18.09], [0.0, 6.86, 18.09], [3.01, 6.86, 18.09], [1.51, 10.29, 18.09], [3.97, 12.52, 18.09], [0.55, 11.5, 18.09], [3.97, 8.06, 18.09], [0.55, 9.09, 18.09], [2.46, 10.29, 19.3], [2.05, 6.86, 19.3], [5.07, 10.29, 20.32], [5.47, 6.86, 20.32], [1.51, 0.0, 21.56], [3.01, 10.29, 21.51], [0.01, 10.29, 21.51], [4.54, 6.86, 21.55], [0.97, 9.08, 21.51], [3.58, 8.06, 21.56], [0.96, 11.49, 21.52], [3.57, 12.52, 21.54], [5.52, 6.86, 22.73], [5.08, 10.28, 22.72], [2.11, 6.86, 23.81], [2.41, 10.27, 23.76], [4.5, 10.27, 24.85], [0.12, 6.86, 25.06], [3.13, 6.86, 24.97], [1.54, 10.33, 25.04], [4.0, 12.5, 24.92], [0.52, 11.49, 25.03], [4.08, 8.07, 24.89], [0.56, 9.12, 25.17], [2.56, 10.35, 26.17], [2.32, 6.86, 26.26], [2.01, 13.72, 44.6], [3.99, 8.91, 43.45], [0.98, 11.65, 43.45], [3.85, 13.71, 43.59], [4.17, 11.58, 43.51], [1.16, 8.98, 43.5], [5.69, 13.71, 42.27], [2.77, 13.71, 41.75], [1.03, 8.84, 40.47], [4.05, 11.72, 40.48], [1.0, 13.71, 40.55], [0.96, 11.51, 40.56], [3.97, 9.06, 40.56], [2.49, 13.71, 38.99], [5.51, 13.71, 38.99], [4.0, 8.87, 37.48], [0.99, 11.7, 37.48], [4.0, 13.71, 37.48], [4.0, 11.51, 37.48], [0.99, 9.05, 37.48], [5.51, 13.71, 35.97], [2.5, 13.71, 35.97], [0.99, 8.87, 34.46], [4.0, 11.7, 34.46], [0.99, 13.71, 34.46], [0.99, 11.51, 34.46], [4.0, 9.05, 34.46], [2.49, 13.71, 32.95], [5.51, 13.71, 32.95], [3.99, 8.86, 31.45], [1.0, 11.68, 31.47], [4.0, 13.71, 31.42], [3.95, 11.52, 31.4], [1.05, 9.03, 31.41], [5.72, 0.0, 30.19], [2.79, 13.7, 29.59], [1.07, 8.95, 28.35], [3.98, 11.66, 28.45], [0.93, 13.71, 28.48], [0.99, 11.57, 28.67], [4.03, 9.01, 28.51], [5.33, 0.0, 27.12], [5.02, 6.86, 44.6], [0.98, 2.05, 43.45], [3.99, 4.79, 43.45], [0.84, 6.85, 43.59], [1.16, 4.72, 43.51], [4.17, 2.12, 43.5], [2.68, 6.85, 42.27], [5.78, 6.85, 41.75], [4.04, 1.98, 40.47], [1.04, 4.86, 40.48], [4.01, 6.85, 40.55], [3.97, 4.65, 40.56], [0.96, 2.2, 40.56], [5.51, 6.85, 38.99], [2.5, 6.85, 38.99], [0.99, 2.01, 37.48], [4.0, 4.84, 37.48], [0.99, 6.85, 37.48], [0.99, 4.65, 37.48], [4.0, 2.19, 37.48], [2.49, 6.85, 35.97], [5.51, 6.85, 35.97], [4.0, 2.01, 34.46], [0.99, 4.84, 34.46], [4.0, 6.85, 34.46], [4.0, 4.65, 34.46], [0.99, 2.19, 34.46], [5.51, 6.85, 32.95], [2.5, 6.85, 32.95], [0.99, 2.03, 31.47], [3.99, 4.85, 31.45], [0.99, 6.85, 31.38], [1.04, 4.67, 31.4], [3.94, 2.19, 31.4], [2.26, 6.85, 29.58], [5.27, 6.86, 30.16], [3.96, 2.05, 28.44], [1.07, 4.76, 28.35], [4.09, 6.85, 28.39], [4.04, 4.7, 28.5], [1.04, 2.13, 28.68], [5.8, 6.86, 27.15]], "relaxed_positions_A": [[5.03, 3.43, 6.6], [5.51, 13.72, 6.6], [1.41, 13.72, 7.84], [3.1, 3.43, 7.84], [0.02, 3.43, 7.72], [4.5, 13.72, 7.72], [1.02, 2.24, 7.71], [3.49, 1.19, 7.71], [1.02, 4.62, 7.71], [3.49, 5.67, 7.71], [5.39, 13.72, 9.01], [5.15, 3.43, 9.01], [2.03, 13.72, 10.03], [2.48, 3.43, 10.03], [4.53, 3.43, 11.22], [6.0, 0.0, 11.22], [3.0, 13.72, 11.23], [1.51, 3.43, 11.23], [3.96, 5.66, 11.23], [0.56, 4.64, 11.23], [3.96, 1.21, 11.23], [0.56, 2.23, 11.23], [2.46, 3.43, 12.44], [2.05, 0.0, 12.44], [5.07, 3.43, 13.46], [5.47, 0.0, 13.46], [1.51, 6.86, 14.66], [3.01, 3.43, 14.66], [0.0, 3.43, 14.66], [4.52, 0.0, 14.66], [0.96, 2.23, 14.66], [3.56, 1.2, 14.66], [0.96, 4.63, 14.66], [3.56, 5.66, 14.66], [5.47, 0.0, 15.87], [5.07, 3.43, 15.87], [2.05, 0.0, 16.89], [2.46, 3.43, 16.89], [4.52, 3.43, 18.09], [0.0, 0.0, 18.09], [3.01, 0.0, 18.09], [1.51, 3.43, 18.09], [3.97, 5.66, 18.09], [0.55, 4.63, 18.09], [3.97, 1.2, 18.09], [0.55, 2.23, 18.09], [2.46, 3.43, 19.3], [2.05, 0.0, 19.3], [5.07, 3.43, 20.32], [5.47, 0.0, 20.32], [1.52, 6.86, 21.55], [3.01, 3.43, 21.52], [0.01, 3.44, 21.51], [4.53, 13.72, 21.54], [0.96, 2.23, 21.52], [3.56, 1.21, 21.54], [0.97, 4.64, 21.51], [3.57, 5.66, 21.55], [5.49, 13.72, 22.74], [5.08, 3.45, 22.72], [2.06, 13.72, 23.8], [2.41, 3.45, 23.76], [4.5, 3.45, 24.86], [0.03, 13.72, 25.07], [3.05, 13.72, 24.98], [1.54, 3.39, 25.04], [4.09, 5.65, 24.9], [0.57, 4.6, 25.18], [4.0, 1.22, 24.92], [0.52, 2.23, 25.03], [2.56, 3.37, 26.18], [2.19, 13.72, 26.24], [5.03, 10.29, 6.6], [5.51, 6.86, 6.6], [1.41, 6.86, 7.84], [3.1, 10.29, 7.84], [0.02, 10.29, 7.72], [4.5, 6.86, 7.72], [1.02, 9.11, 7.71], [3.49, 8.05, 7.71], [1.02, 11.48, 7.71], [3.49, 12.54, 7.71], [5.39, 6.86, 9.01], [5.15, 10.29, 9.01], [2.03, 6.86, 10.03], [2.48, 10.29, 10.03], [4.53, 10.29, 11.22], [6.0, 6.86, 11.22], [3.0, 6.86, 11.23], [1.51, 10.29, 11.23], [3.96, 12.52, 11.23], [0.56, 11.5, 11.23], [3.96, 8.07, 11.23], [0.56, 9.09, 11.23], [2.46, 10.29, 12.44], [2.05, 6.86, 12.44], [5.07, 10.29, 13.46], [5.47, 6.86, 13.46], [1.51, 13.72, 14.66], [3.01, 10.29, 14.66], [0.0, 10.29, 14.66], [4.52, 6.86, 14.66], [0.96, 9.09, 14.66], [3.56, 8.06, 14.66], [0.96, 11.5, 14.66], [3.56, 12.52, 14.66], [5.47, 6.86, 15.87], [5.07, 10.29, 15.87], [2.05, 6.86, 16.89], [2.46, 10.29, 16.89], [4.52, 10.29, 18.09], [0.0, 6.86, 18.09], [3.01, 6.86, 18.09], [1.51, 10.29, 18.09], [3.97, 12.52, 18.09], [0.55, 11.5, 18.09], [3.97, 8.06, 18.09], [0.55, 9.09, 18.09], [2.46, 10.29, 19.3], [2.05, 6.86, 19.3], [5.07, 10.29, 20.32], [5.47, 6.86, 20.32], [1.51, -0.0, 21.56], [3.01, 10.29, 21.52], [0.01, 10.29, 21.51], [4.54, 6.86, 21.55], [0.97, 9.08, 21.51], [3.57, 8.07, 21.55], [0.96, 11.49, 21.52], [3.56, 12.52, 21.54], [5.52, 6.86, 22.73], [5.08, 10.28, 22.72], [2.11, 6.86, 23.82], [2.41, 10.27, 23.76], [4.5, 10.27, 24.86], [0.12, 6.86, 25.07], [3.13, 6.86, 24.97], [1.54, 10.33, 25.04], [4.0, 12.5, 24.92], [0.52, 11.49, 25.04], [4.09, 8.07, 24.9], [0.57, 9.12, 25.18], [2.56, 10.35, 26.18], [2.33, 6.86, 26.27], [2.01, 13.72, 44.57], [3.99, 8.92, 43.41], [0.98, 11.65, 43.42], [3.85, 13.71, 43.56], [4.17, 11.58, 43.48], [1.17, 8.98, 43.47], [5.7, 13.71, 42.23], [2.77, 13.72, 41.72], [1.04, 8.84, 40.44], [4.05, 11.73, 40.44], [1.0, 13.71, 40.51], [0.96, 11.51, 40.53], [3.97, 9.06, 40.52], [2.5, 13.71, 38.96], [5.51, 13.71, 38.96], [4.0, 8.87, 37.45], [1.0, 11.7, 37.45], [4.0, 13.71, 37.45], [4.0, 11.52, 37.45], [0.99, 9.05, 37.44], [5.51, 13.71, 35.94], [2.5, 13.71, 35.94], [0.99, 8.87, 34.43], [4.01, 11.7, 34.43], [0.99, 13.71, 34.43], [0.99, 11.52, 34.43], [4.01, 9.05, 34.42], [2.5, 13.71, 32.92], [5.51, 13.71, 32.92], [3.99, 8.84, 31.43], [1.0, 11.7, 31.45], [4.0, 13.71, 31.41], [3.95, 11.51, 31.38], [1.06, 9.04, 31.39], [5.66, 0.0, 30.13], [2.74, 13.7, 29.62], [1.1, 8.94, 28.36], [3.98, 11.67, 28.47], [0.93, 13.72, 28.46], [0.99, 11.57, 28.67], [4.04, 9.01, 28.5], [5.33, 0.0, 27.11], [5.02, 6.86, 44.57], [0.98, 2.05, 43.41], [3.99, 4.79, 43.42], [0.84, 6.85, 43.56], [1.16, 4.72, 43.48], [4.18, 2.12, 43.47], [2.68, 6.85, 42.23], [5.78, 6.85, 41.72], [4.05, 1.98, 40.44], [1.04, 4.86, 40.44], [4.02, 6.85, 40.51], [3.97, 4.65, 40.53], [0.96, 2.2, 40.52], [5.51, 6.85, 38.96], [2.5, 6.85, 38.96], [0.99, 2.01, 37.45], [4.01, 4.84, 37.45], [0.99, 6.85, 37.45], [0.99, 4.65, 37.45], [4.01, 2.19, 37.44], [2.5, 6.85, 35.94], [5.51, 6.85, 35.94], [4.0, 2.01, 34.43], [1.0, 4.84, 34.43], [4.0, 6.85, 34.43], [4.0, 4.65, 34.43], [0.99, 2.19, 34.42], [5.51, 6.85, 32.92], [2.5, 6.85, 32.92], [1.0, 2.02, 31.45], [3.99, 4.86, 31.43], [0.99, 6.85, 31.37], [1.05, 4.67, 31.39], [3.94, 2.19, 31.38], [2.31, 6.85, 29.61], [5.31, 6.86, 30.12], [3.96, 2.04, 28.47], [1.09, 4.77, 28.36], [4.1, 6.85, 28.38], [4.05, 4.7, 28.5], [1.02, 2.13, 28.67], [5.81, 6.86, 27.15]], "largest_force_eV_per_A": 0.056}, "notes_on_the_results": {"warnings": ["In the slab of Ba₂PbO₄, the elements' potentials have shifted from the bulk's by amounts that differ by 0.25 eV, and their mean places its edges.", "Ba₂PbO₄'s bare levels, and so the dipole, are those of its partly filled plane, and may be far from a real surface's. So may the line-up, where the crystals hardly bond.", "The joined cell has rearranged, moving an atom of O in Ba₂PbO₄ by 3.3 Å, and another search could end elsewhere."]}, "run_times": ["structure search with the learned potential PET-MAD and D3 (228 atoms): 860 s on 16 vCPUs (AMD EPYC).", "r²SCAN+rVV10 potentials and edges of a bulk crystal in our DFT code, 2 runs (7 to 12 atoms): 9 to 15 s each on 16 vCPUs (Intel Xeon).", "HSE06 band edges of a bulk crystal in our DFT code, 2 runs (7 to 12 atoms): 9 to 12 s each on 16 vCPUs (AMD EPYC, Intel Xeon).", "r²SCAN+rVV10 relaxation of a slab in our DFT code, 3 runs (84 to 228 atoms): 84 to 740 s each on 16 vCPUs (AMD EPYC, Intel Xeon).", "r²SCAN+rVV10 single point of a slab in our DFT code, 3 runs (84 to 228 atoms): 44 to 425 s each on 16 vCPUs (AMD EPYC, Intel Xeon)."]}